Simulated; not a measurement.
{"property": "local vibrational modes of a defect", "host": "zinc-blende ZnTe", "formula": "ZnTe", "defect": "N on a site of Te paired with an interstitial H", "symbol": "N_Te–H_i", "charge": "0", "space_group_of_the_host": "F-43m", "series": ["Local modes of an interstitial H paired with another defect, in zinc-blende ZnTe", "Local modes of N_Te–H_i in zinc-blende ZnTe, by charge", "Local modes of N_Te–H_i(0) across hosts"], "method": "Every value is calculated by DFT, and not measured, in the plane-wave PAW program VASP 6.6.1, and is in the meta-GGA r²SCAN unless it's under another method's name. The cell has 64 sites, on the lattice of r²SCAN in our DFT code, with a shifted 2×2×2 k-mesh, a cutoff of 500 eV and the PAW files H_GW, N_GW_new, Te_GW and Zn_GW. Each run began with a rough one in PBEsol. The form and spin that it starts from were the lowest at this charge in HSE06, in a search of many sites, shapes and spins in our DFT code, on an earlier build, in which this charge is stable for some Fermi levels. That leaves out states whose carrier spreads into the host's bands. Such a search misses a lower form in about 4% of cases. r²SCAN relaxed that start, and moved each light atom (H#1 and N#2) by ±0.02 Å along three axes. The other force constants began as the perfect supercell's in r²SCAN, with guessed springs for new bonds. Those that a local mode needs were then calculated, by further moves along it, until at least 95% of it lay along calculated moves. That analysis is by our own code. To compare methods, r²SCAN, the screened hybrid HSE06 and the GGAs PBEsol and RPBE were each set to relax the defect in a cell of 64 sites with one k-point, and to move it there along the highest of those modes, up to three (only the highest of a degenerate set), allowing for a small change in their shape. All keep that one lattice. Each method's own would change its values. A stretch's anharmonic levels solve Schrödinger's equation on r²SCAN's curve along that mode alone. That leaves out its coupling to bends, rotation and the neighbours' own motion, which matters most for H between two atoms or in a strong hydrogen bond. There is no dispersion term, spin–orbit coupling, temperature or zero-point expansion of the lattice.", "lab_check": "For modes of H, r²SCAN passed a check against 43 measured lines, mostly stretches, in Si, Ge, III–V and II–VI compounds and oxides. Taking the anharmonic fundamental where one is given, it was 3.3% off on average and 12% at worst, and its changes between defects in one host were 15% off, with the right sign in all 61 that were over 3%. Ten of those stretches have only a harmonic value, which was 5% too high on average. With the same anharmonic shifts, HSE06 was about 4% off (mostly too high), PBEsol 6% (mostly too low) and RPBE 3%. For modes of heavier atoms, r²SCAN passed a check against 45 measured lines in semiconductors, with none in an oxide. It found no mode for one. Its harmonic values of the rest were 2.0% off on average and 9% at worst, and its changes between defects in one host were 8% off, with the right sign in 269 of the 270 that were over 3%. HSE06 was about 2% off, and PBEsol and RPBE 3 to 4% too low. Over both H and heavier atoms, 45 isotope shifts were 4.6% off. Most of the measured lines were read in abstracts, reviews and tables, and no mode in a gap of the host's bands was among them.", "known_error": "No larger cell was tried in this host. In silicon, a cell of this size with this k-mesh mostly gave wavenumbers up to 3% lower than one of 216 sites, and another structure for H beside Pt or Ag. Harder PAW files at 950 eV changed 115 defects' modes by 0.5% on average and 7% at most. Moving every atom changed three defects' by at most 0.2%. A mode near a band's edge can count as local in one cell and not in another, and one can be missed if it's weakly localised, above all in a gap, or if it lies mostly on a displaced neighbour. Under 1,000 cm⁻¹ HSE06's values, which come from its forces, are now and then rough. ", "definitions": "A local mode here lies outside the perfect crystal's phonon bands (over 1% above their top, or in a gap and 2.5% clear of them), and has at least 30% of its kinetic energy on the light atoms and their neighbours. The defect's other atoms may have modes of their own, which are given apart, and only where they were calculated and lie over 2% above the bands. The point group is that of the atoms within about 3 Å of the defect, to 0.05 Å. Modes that it makes degenerate are given as one, at their mean, since the cell's shape and its k-points can split them, and can lower the point group too. Wavenumbers are harmonic unless they're called anharmonic, and are for each element's commonest isotope. Whether a mode shows in infrared absorption or Raman scattering isn't calculated. A light atom's force constants and own wavenumbers are with every other atom held, along its three principal axes, and aren't lines of a spectrum. Its quartiles are those of the wavenumbers among which its kinetic energy along that axis is shared once all atoms move. Inside the host's bands these are rough, since they rest mostly on the perfect crystal's force constants, and are no sharp lines. A small v is a vacancy.", "structure_in_r²SCAN": {"shape": "One H lies between the sites, with 1 N at 1.03 Å and 4 Zn at 2.46 to 2.77 Å. One N lies 0.43 Å from a 4-fold site of Te, with 1 H at 1.03 Å and 3 Zn at 2.00 Å. Those two atoms are 1.03 Å apart.", "point_group": "C3v", "atoms_Å": {"H#1": "0.000 0.000 0.000", "N#2": "-0.592 -0.592 0.592", "Zn#3": "0.724 -1.660 1.660", "Zn#4": "-1.661 -1.660 -0.724", "Zn#5": "-1.661 0.724 1.660", "Zn#6": "1.597 1.597 -1.597", "Te#7": "-0.380 -3.381 3.381", "Te#8": "-3.381 -0.380 3.381", "Te#9": "-3.381 -3.381 0.380"}, "largest_force_left_eV/Å": 0.005}, "electrons_in_r²SCAN": {"net_spin_μB": 0, "least_gap_within_one_spin_at_the_k_point_eV": 2.18, "energies_of_other_net_spins_above_it_unrelaxed_with_64_sites_and_one_k_point_eV": {"2 μB": 2.27}}, "top_of_the_host's_phonon_bands_in_r²SCAN": "204 cm⁻¹, from the force constants of a perfect cell of 216 sites. Those lack the long-range field of the longest longitudinal optical waves, which may lie higher, or in a gap. Without that field a gap among the optical bands can also close, and a mode in it then isn't listed.", "local_modes": [{"r²SCAN_wavenumber_cm⁻¹": 3347, "degeneracy": 1, "lies": "1545% above the host's phonon bands", "motion": "It mainly stretches N#2–H#1.", "shares_of_its_kinetic_energy": {"H#1": 0.94, "N#2": 0.07}, "moves_for_a_longest_of_1": {"H#1": "0.58 0.58 -0.58", "N#2": "-0.04 -0.04 0.04"}, "changes_of_bonds_with_those_moves": {"H#1–N#2": 1.07}, "direction_of_H#1's_move": "0° from a ⟨111⟩ direction", "isotopes_in_r²SCAN": [{"change": "D in place of H at H#1", "wavenumber_cm⁻¹": 2443, "shift_cm⁻¹": -903.4, "ratio_of_H's_to_D's": 1.37}, {"change": "¹⁵N in place of ¹⁴N at N#2", "wavenumber_cm⁻¹": 3340, "shift_cm⁻¹": -7.2}], "anharmonic_in_r²SCAN": {"fundamental_cm⁻¹": 3198, "change_from_the_harmonic_%": -4.4, "first_overtone_cm⁻¹": 6241, "fundamental_with_D_cm⁻¹": 2365, "ratio_of_H's_to_D's": 1.352, "change_in_N#2–H#1_in_Å_and_energy_in_eV": ["-0.264 2.575", "-0.132 0.455", "0.000 0.000", "0.132 0.256", "0.264 0.791", "0.395 1.392"]}, "by_method_with_64_sites_and_one_k_point_cm⁻¹": {"r²SCAN": 3360, "HSE06": 3433, "PBEsol": 3275, "RPBE": 3319}, "methods'_range_as_%_of_their_mean": 4.7}, {"r²SCAN_wavenumber_cm⁻¹": 857, "degeneracy": 2, "split_in_this_cell_into_cm⁻¹": [858, 856], "lies": "321% above the host's phonon bands", "motion": "H#1 moves across its bond to N#2: a bend, or wag.", "shares_of_its_kinetic_energy": {"H#1": 0.92, "N#2": 0.08}, "isotopes_in_r²SCAN": [{"change": "D in place of H at H#1", "wavenumber_cm⁻¹": 643, "shift_cm⁻¹": -214.2, "ratio_of_H's_to_D's": 1.333}, {"change": "¹⁵N in place of ¹⁴N at N#2", "wavenumber_cm⁻¹": 855, "shift_cm⁻¹": -2.2}], "by_method_with_64_sites_and_one_k_point_cm⁻¹": {"r²SCAN": 866, "HSE06": 878, "PBEsol": 853, "RPBE": 852}, "methods'_range_as_%_of_their_mean": 3.0}, {"r²SCAN_wavenumber_cm⁻¹": 488, "degeneracy": 2, "split_in_this_cell_into_cm⁻¹": [488, 488], "lies": "140% above the host's phonon bands", "shares_of_its_kinetic_energy": {"N#2": 0.83, "H#1": 0.07, "Zn#3": 0.03, "Zn#4": 0.03, "Zn#5": 0.03}, "isotopes_in_r²SCAN": [{"change": "D in place of H at H#1", "wavenumber_cm⁻¹": 463, "shift_cm⁻¹": -24.4, "ratio_of_H's_to_D's": 1.053}, {"change": "¹⁵N in place of ¹⁴N at N#2", "wavenumber_cm⁻¹": 474, "shift_cm⁻¹": -13.8}], "by_method_with_64_sites_and_one_k_point_cm⁻¹": {"r²SCAN": 485, "HSE06": 495, "PBEsol": 477, "RPBE": 474}, "methods'_range_as_%_of_their_mean": 4.5}, {"r²SCAN_wavenumber_cm⁻¹": 375, "degeneracy": 1, "lies": "84% above the host's phonon bands", "shares_of_its_kinetic_energy": {"N#2": 0.78, "H#1": 0.05, "Zn#3": 0.05, "Zn#4": 0.05, "Zn#5": 0.05}, "moves_for_a_longest_of_1": {"H#1": "0.56 0.56 -0.57", "N#2": "0.58 0.58 -0.58", "Zn#3": "0.04 -0.08 0.08", "Zn#4": "-0.08 -0.08 -0.04", "Zn#5": "-0.08 0.04 0.08"}, "changes_of_bonds_with_those_moves": {"N#2–Zn#5": 0.35, "N#2–Zn#3": 0.35, "N#2–Zn#4": 0.35}, "direction_of_N#2's_move": "0° from a ⟨111⟩ direction", "isotopes_in_r²SCAN": [{"change": "D in place of H at H#1", "wavenumber_cm⁻¹": 365, "shift_cm⁻¹": -9.7, "ratio_of_H's_to_D's": 1.027}, {"change": "¹⁵N in place of ¹⁴N at N#2", "wavenumber_cm⁻¹": 365, "shift_cm⁻¹": -9.9}]}, {"r²SCAN_wavenumber_cm⁻¹": 151, "degeneracy": 1, "lies": "in the gap between the host's phonon bands, from 142 to 164 cm⁻¹", "motion": "It's mostly a motion of other atoms, with under a tenth of its kinetic energy on H#1 and N#2.", "shares_of_its_kinetic_energy": {"Zn#3": 0.15, "Zn#4": 0.14, "Zn#5": 0.14, "Te#7": 0.1, "Te#8": 0.1, "Te#9": 0.1}, "moves_for_a_longest_of_1": {"H#1": "0.24 0.23 -0.24", "N#2": "0.23 0.22 -0.22", "Zn#3": "0.80 0.44 -0.42", "Zn#4": "0.44 0.42 -0.76", "Zn#5": "0.38 0.76 -0.48", "Te#7": "-0.21 -0.37 0.37", "Te#8": "-0.37 -0.21 0.37", "Te#9": "-0.37 -0.37 0.21"}, "changes_of_bonds_with_those_moves": {"N#2–Zn#5": 0.14, "N#2–Zn#3": 0.15, "N#2–Zn#4": 0.14}}], "light_atoms_in_r²SCAN": [{"atom": "H#1", "neighbours_Å": {"N#2": 1.026}, "principal_axes": [{"axis": "-0.58 -0.58 0.58", "force_constant_eV/Å²": 38.9, "own_wavenumber_cm⁻¹": 3238, "quartiles_cm⁻¹": [3350, 3350, 3350]}, {"axis": "-0.79 0.58 -0.21", "force_constant_eV/Å²": 2.56, "own_wavenumber_cm⁻¹": 831, "quartiles_cm⁻¹": [860, 860, 860]}, {"axis": "0.21 0.58 0.79", "force_constant_eV/Å²": 2.55, "own_wavenumber_cm⁻¹": 830, "quartiles_cm⁻¹": [860, 860, 860]}], "harmonic_zero_point_energy_saved_by_D_meV": 86}, {"atom": "N#2", "neighbours_Å": {"H#1": 1.026, "Zn#5": 2.004, "Zn#3": 2.004, "Zn#4": 2.004}, "principal_axes": [{"axis": "-0.58 -0.58 0.58", "force_constant_eV/Å²": 43.2, "own_wavenumber_cm⁻¹": 915, "quartiles_cm⁻¹": [370, 370, 370]}, {"axis": "-0.64 0.76 0.11", "force_constant_eV/Å²": 13.3, "own_wavenumber_cm⁻¹": 508, "quartiles_cm⁻¹": [490, 490, 490]}, {"axis": "0.50 0.31 0.81", "force_constant_eV/Å²": 13.3, "own_wavenumber_cm⁻¹": 507, "quartiles_cm⁻¹": [490, 490, 490]}]}], "bonds_by_method_with_64_sites_and_one_k_point_Å": {"H#1–N#2": {"r²SCAN": 1.026, "HSE06": 1.022, "PBEsol": 1.036, "RPBE": 1.03}}, "host_crystal": {"primitive_cell_Å": ["3.0570 -3.0570 0.0000", "-3.0570 0.0000 -3.0570", "3.0570 3.0570 0.0000"], "supercell_matrices": {"64 sites": [[-2, -4, -2], [-2, 0, 2], [-2, 0, -2]]}}, "run_times": ["r²SCAN relaxation, force constants and local modes, in VASP, in the small cell, on a 2×2×2 k-mesh (65 atoms): 15,160 s on 32 vCPUs (Intel Xeon).", "r²SCAN relaxation and displacements, in VASP, in the small cell (65 atoms): 1,182 s on 16 vCPUs (AMD EPYC).", "HSE06 relaxation and displacements, in VASP, in the small cell (65 atoms): 2,481 s on 32 vCPUs (AMD EPYC).", "PBEsol relaxation and displacements, in VASP, in the small cell (65 atoms): 1,193 s on 16 vCPUs (AMD EPYC).", "RPBE relaxation and displacements, in VASP, in the small cell (65 atoms): 931 s on 16 vCPUs (AMD EPYC).", "r²SCAN single point at another spin, in VASP, in the small cell (65 atoms): 167 s on 32 vCPUs (Intel Xeon)."]}